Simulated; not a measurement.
{"reaction": "Ir(hfac)(CO)2 + HCOOH → Ir(HCOO)(CO)2 + Hhfac", "what": "Protolysis in the gas: the HCOO of HCOOH takes the place of hfac on Ir, and that leaves with its H.", "abbreviations": {"Hhfac": "hexafluoroacetylacetone (enol), C5H2O2F6", "hfac": "hexafluoroacetylacetonate, C5HO2F6", "HCOO": "formate"}, "about": "One reaction of two uncharged molecules in the gas. The first is a precursor for atomic layer or chemical vapour deposition, a fragment of one or the product of its earlier exchanges, and the other a co-reactant, etchant, by-product or radical that it may meet. Such reactions run where doses overlap, and are only analogues of those on a surface. The reaction was listed by rule, so the same pair may react faster in another way, and its molecules may never have been made. Each is taken as a monomer, though some, such as BH3 and many of Al's, dimerise. Formulas show which atoms are joined, and no multiple bonds.", "method": {"program": "PySCF 2.15.1, in Gaussian basis sets with density fitting. Elements beyond Kr have scalar-relativistic core potentials, and lighter ones no relativity.", "search": "The learned potential OrbMol-v2 searched each molecule's shapes, conformers and spins. It sought the path from random guesses with the bonds half made, and by drawing the free molecules together, and followed each saddle down on both sides. Isomers of one complex are taken to interconvert freely.", "structures": "The lowest few forms of each molecule and the lowest path's saddles were relaxed in ωB97X-D3(BJ), in def2-TZVP with def2-SVP on C and H. So were that path's intermediates, and the reactants' complex and the deepest one where the potential binds them by over 34 kJ/mol, in one whole spin. That functional also gave the harmonic vibrations (by finite differences), the dipoles, the Mayer bond orders and the Hirshfeld charges, whose free atoms are spherical, spin-restricted Hartree–Fock ones.", "energies": "Single points on those structures in def2-TZVPD, with no counterpoise correction. ωB97M-V is the main method, and each molecule has the spin that is lowest in it. Open shells are unrestricted, and so is a singlet saddle, pair's complex or molecule with a partly filled d shell, where ωB97X-D3(BJ) finds that lower. Those states were tested for stability only in that functional, from which the others start. The d⁰ molecules of Cr, Ru and Os were tested too, unless a doubt says otherwise, but are taken as open shells only where all four functionals prefer that by 8 kJ/mol or more, since exact exchange favours it. Other singlet molecules are restricted and untested. r²SCAN has no exact exchange, and usually puts barriers too low. Spin–orbit coupling is left out, but for the levels of free O, OH and halogen atoms, which are from separate first-order PBE0 runs in our DFT code.", "thermal_terms": "Ideal gases at 1 bar, of rigid rotors with unscaled harmonic vibrations, each in one conformer. The entropy of modes under about 100 cm⁻¹ is damped by Grimme's formula. All the methods share these terms."}, "known_errors": ["Against measurements on small molecules, ωB97M-V missed three of our five marks. Its reaction enthalpies are off by 7 kJ/mol on average (8%) in 27 cases with no transition metal, which passed, and by 20 (24%) in 14 with one, which missed. Its 16 rates of abstraction are off threefold on average, which passed. Its 12 other rates are off twentyfold, and their changes between like cases by 106%, which missed. The worst are its only two of transition metals: Ti(NMe2)4 with NH3 is ten million times too slow, for no known reason, and Fe(CO)4 with H2, which changes spin, 20,000 times too fast. Its 20 activation energies are off by 7 kJ/mol (42%), which missed. In that order CCSD(T), which lacks that Ti case, is off by 6%, 16%, elevenfold, eightfold and 21%. Four more cases have no calculated rate. Nearly all the rates are of silanes and germanes, and none is of Mo, W, Ru, Rh or Ir, nor of an exchange between centres, a silylation, an addition to an oxo or a transfer of O.", "In 47 random cases with a rate, most of them small, a separate search from other random starts gave one over ten times higher in 1 (2%), by 300,000 times, and over ten times lower in 2.", "DFT refines only the potential's lowest saddle for a stage, unless that fails. "], "molecules": {"Ir(hfac)(CO)2": {"spin": "singlet", "reacting_bonds": ["Ir–O 2.05 Å, order 0.44; summed over that group's 2 donor atoms, 0.88"], "charges_e": ["Ir +0.10"], "dipole_D": 0.32, "symmetry_number": 2}, "HCOOH": {"spin": "singlet", "reacting_bonds": ["H–O 0.97 Å, order 0.95"], "dipole_D": 1.52, "symmetry_number": 1}, "Ir(HCOO)(CO)2": {"spin": "singlet", "reacting_bonds": ["Ir–O 2.12 Å, order 0.44; summed over that group's 2 donor atoms, 0.88"], "charges_e": ["Ir +0.12"], "dipole_D": 1.14, "symmetry_number": 2}, "Hhfac": {"spin": "singlet", "reacting_bonds": ["H–O 0.99 Å, order 0.88"], "dipole_D": 0.63, "symmetry_number": 1}}, "reaction_enthalpy_at_298_K_kJ_mol": {"ωB97M-V": 52.3, "PW6B95-D3(BJ)": 53.6, "PBE0-D3(BJ)": 54.1, "r²SCAN-D4": 54.0, "range": "1.8 kJ/mol, 3% of their mean size", "signs": "agree"}, "of_which_zero_point_kJ_mol": 1.2, "reaction_entropy_at_298_K_J_mol_K": 14.6, "ωB97M-V_reaction_free_energy_at_1_bar_kJ_mol": {"100 °C": 46.3, "200 °C": 44.1, "300 °C": 41.8, "400 °C": 39.4}, "paths": [{"whole_spin": "singlet", "tries": 304, "path": "The lowest found, which DFT didn't confirm whole, so it has no rate. A lower one may exist.", "stages": [{"no_saddle_in_DFT": "The potential has one between the reactants' complex and the products' complex. DFT converged no saddle from it.", "electronic_energy_of_the_potentials_saddle_over_the_free_reactants_kJ_mol": {"ωB97M-V": 15.6, "PW6B95-D3(BJ)": 18.4, "PBE0-D3(BJ)": 13.3, "r²SCAN-D4": 10.4, "range": "8.0 kJ/mol, 55% of their mean size", "signs": "agree"}}], "lowest_complexes_found": [{"what": "the reactants' complex", "enthalpy_over_the_free_reactants_at_298_K_kJ_mol": {"ωB97M-V": 0.6, "PW6B95-D3(BJ)": 6.9, "PBE0-D3(BJ)": 4.1, "r²SCAN-D4": 0.4, "range": "6.5 kJ/mol, of values near zero", "signs": "too near zero to tell"}, "entropy_at_298_K_J_mol_K": -166.4, "parting": ["Ir–O 2.07 Å, order 0.39; summed over that group's 2 donor atoms, 0.42", "H–O 1.02 Å, order 0.85"], "forming": ["Ir–O 2.10 Å, order 0.35", "H–O 1.56 Å, order 0.17"], "charge_on_the_first_reactants_atoms_e": -0.15}]}], "run_times": ["search over shapes, conformers and spins, with the learned potential OrbMol-v2, 4 runs (5 to 19 atoms): 21 to 81 s each on 4 vCPUs (AMD EPYC, Intel Xeon).", "ωB97X-D3(BJ) relaxations and vibrations, and single points in four functionals, in PySCF (19 atoms): 2,594 s on 32 vCPUs (AMD EPYC).", "ωB97X-D3(BJ) relaxations and vibrations, and single points in four functionals, in PySCF (5 atoms): 63 s on 4 vCPUs (AMD EPYC).", "ωB97X-D3(BJ) relaxations and vibrations, and single points in four functionals, in PySCF (9 atoms): 448 s on 8 vCPUs (AMD EPYC).", "ωB97X-D3(BJ) relaxations and vibrations, and single points in four functionals, in PySCF (15 atoms): 933 s on 16 vCPUs (Intel Xeon).", "search for a reaction's path, with the learned potential OrbMol-v2, 3 runs (24 atoms): 916 to 2,110 s each on 16 vCPUs (AMD EPYC).", "ωB97X-D3(BJ) saddle search and vibrations, and single points in four functionals, in PySCF (24 atoms): 7,255 s on 32 vCPUs (AMD EPYC).", "ωB97X-D3(BJ) relaxation of a complex, its vibrations, and single points in four functionals, in PySCF (24 atoms): 9,035 s on 32 vCPUs (AMD EPYC)."]}